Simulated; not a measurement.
{"formula": "Fr2HgTe2", "space_group": "C2/m", "property": "relaxed structure and formation energy", "method": {"name": "r²SCAN+rVV10", "program": "dft", "known_error": "On compounds with a large volume per atom in our tests, it missed measured formation enthalpies by 0.06 eV per atom and volumes by 1.7% on average."}, "notes": ["The values with spin–orbit coupling rest on a further run, with no atom moved. All the others leave it out.", "The hull is built from a list of measured and predicted phases of these elements, in the same method. Most of those were relaxed by a learned potential and then loosely by DFT, which in a few left the potential's cell as it was.", "Nearly all the compounds of Fr from which the hull is built are copies of like elements' compounds, so a missing competing phase is likelier than usual.", "Francium has no stable isotope, so this crystal is radioactive.", "The gap in r²SCAN+rVV10 is typically 20 to 30% too narrow, by our tests.", "With spin–orbit coupling a gap in r²SCAN+rVV10 is usually too narrow, so it needn't be nearer the real one than the gap without."], "caution": "Some of these results are doubtful; see the notes after them.", "structure": {"cell": {"a": 16.404, "b": 6.278, "c": 4.893, "beta": 105.68}, "sites": [["Fr", "4i", 0.3448, 0, 0.0953], ["Hg", "2a", 0, 0, 0], ["Te", "4i", 0.1422, 0, 0.4034]], "relaxed_in": "r²SCAN+rVV10", "before_relaxation": {"source": "a guess, made by putting other elements into another crystal's structure, with its cell estimated from like compounds, by learned potentials and a fit to DFT's volumes", "space_group": "C2/m", "cell": {"a": 18.742, "b": 5.659, "c": 5.489, "beta": 101.41}, "sites": [["Fr", "4i", 0.3457, 0, 0.2393], ["Hg", "2a", 0, 0, 0], ["Te", "4i", 0.1354, 0, 0.2586]]}}, "values": {"formation_energy_eV_per_atom": -0.852, "energy_above_hull_meV_per_atom": 1, "band_gap_eV": 1.85, "gap_is_direct": false, "least_direct_gap_eV": 1.95, "density_g_per_cm3": 6.17, "volume_Å3_per_atom": 48.51, "magnetic_order": "none", "formation_energy_with_spin_orbit_eV_per_atom": -0.861, "band_gap_with_spin_orbit_eV": 1.59, "least_direct_gap_with_spin_orbit_eV": 1.83, "dimensions_of_bonding": 3, "is_polar": false, "nearest_neighbours_Å": {"Hg–Te": 2.62, "Fr–Te": 3.95}, "neighbours": {"Fr": "6 Te at 3.95 to 4.05 Å", "Hg": "2 Te at 2.62 Å (180° apart)", "Te": "1 Hg at 2.62 Å and 6 Fr at 3.95 to 4.05 Å"}, "lowest_mixture_of_other_formulas": [{"formula": "FrHgTe", "space_group": "Immm", "share_of_atoms": 0.6, "formation_energy_eV_per_atom": -0.734, "structure_is_by_analogy": true}, {"formula": "Fr2Te2", "space_group": "Pbam", "share_of_atoms": 0.4, "formation_energy_eV_per_atom": -1.03, "structure_is_by_analogy": true}], "energy_above_that_mixture_meV_per_atom": 1}, "notes_on_the_results": {"notes": ["DFT reaches this structure both by itself and after a learned potential has taken the relaxation's first steps. No distortion of lower symmetry was looked for, except any that an order of spins or orbitals brings, so the crystal may be unstable against one.", "The crystal's relaxation moved far from the starting structure.", "The formation energy is relative to bcc Fr (a calculated form, as the solid has never been made), solid Hg and trigonal Te.", "No moments survive from a start with parallel spins.", "The band gap is indirect, from the zone-boundary point k = (1, 0, 0) to Γ. The least direct gap lies at Γ. Here k is in the reciprocal axes of the conventional cell."]}, "run_times": {"relaxation_and_ground_state": ["The learned potential PET-MAD, first guess at the structure, which DFT may not use (5 atoms): 13 s on 4 vCPUs (AMD EPYC).", "r²SCAN+rVV10 single point, 3 runs (5 atoms): from 22 s (24 k-points) to 96 s (36 k-points, spin-polarised) on 4 vCPUs (Intel Xeon), summing to 3.5 min.", "r²SCAN+rVV10 relaxation, 4 runs (5 atoms): from 47 s (24 k-points, 2 steps) to 7.9 min (36 k-points, 20 steps) on 4 vCPUs (Intel Xeon), summing to 17 min.", "r²SCAN+rVV10 relaxation (5 atoms, 168 k-points, 2 steps): 32 s on 16 vCPUs (Intel Xeon).", "r²SCAN+rVV10 single point with band energies, 2 runs (5 atoms, 48 k-points): 28 s (bands at 10 k-points) and 47 s (bands at 85 k-points) on 4 vCPUs (Intel Xeon).", "r²SCAN+rVV10+SOC single point with band energies (5 atoms, 24 k-points, bands at 10 k-points): 91 s on 4 vCPUs (Intel Xeon).", "r²SCAN+rVV10+SOC single point with band energies (5 atoms, 24 k-points, with a search for the band edges over many further k-points): 99 s on 16 vCPUs (Intel Xeon).", "Together these used 2.2 vCPU-hours."]}}